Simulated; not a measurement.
{"reaction": "W(CH3)6 + SiH2Cl2 → W(CH3)5Cl + SiH2ClCH3", "what": "Exchange of ligands in the gas: CH3 on W changes places with Cl on the Si of SiH2Cl2.", "about": "One reaction of two uncharged molecules in the gas. The first is a precursor for atomic layer or chemical vapour deposition, a fragment of one or the product of its earlier exchanges, and the other a co-reactant, etchant, by-product or radical that it may meet. Such reactions run where doses overlap, and are only analogues of those on a surface. The reaction was listed by rule, so the same pair may react faster in another way, and its molecules may never have been made. Each is taken as a monomer, though some, such as BH3 and many of Al's, dimerise. Formulas show which atoms are joined, and no multiple bonds.", "method": {"program": "PySCF 2.15.1, in Gaussian basis sets with density fitting. Elements beyond Kr have scalar-relativistic core potentials, and lighter ones no relativity.", "search": "The learned potential OrbMol-v2 searched each molecule's shapes, conformers and spins. It sought the path from random guesses with the bonds half made, and by drawing the free molecules together, and followed each saddle down on both sides. Isomers of one complex are taken to interconvert freely.", "structures": "The lowest few forms of each molecule and the lowest path's saddles were relaxed in ωB97X-D3(BJ), in def2-TZVP with def2-SVP on C and H. So were that path's intermediates, and the reactants' complex and the deepest one where the potential binds them by over 34 kJ/mol, in one whole spin. That functional also gave the harmonic vibrations (by finite differences), the dipoles, the Mayer bond orders and the Hirshfeld charges, whose free atoms are spherical, spin-restricted Hartree–Fock ones.", "energies": "Single points on those structures in def2-TZVPD, with no counterpoise correction. ωB97M-V is the main method, and each molecule has the spin that is lowest in it. Open shells are unrestricted, and so is a singlet saddle, pair's complex or molecule with a partly filled d shell, where ωB97X-D3(BJ) finds that lower. Those states were tested for stability only in that functional, from which the others start. The d⁰ molecules of Cr, Ru and Os were tested too, unless a doubt says otherwise, but are taken as open shells only where all four functionals prefer that by 8 kJ/mol or more, since exact exchange favours it. Other singlet molecules are restricted and untested. r²SCAN has no exact exchange, and usually puts barriers too low. Spin–orbit coupling is left out, but for the levels of free O, OH and halogen atoms, which are from separate first-order PBE0 runs in our DFT code.", "CCSD(T)": "On restricted Hartree–Fock orbitals with a frozen core, in def2-TZVPP, plus MP2's change on going to def2-QZVPP. It isn't extrapolated to a complete basis. Transition metals' outer s and p shells, and the d shells of Ga to Br and In to I, are correlated in these valence bases with no counterpoise correction, which overbinds their saddles and complexes (by up to 26 kJ/mol, or 39%, in a few tests in MP2).", "thermal_terms": "Ideal gases at 1 bar, of rigid rotors with unscaled harmonic vibrations, each in one conformer. The entropy of modes under about 100 cm⁻¹ is damped by Grimme's formula. All the methods share these terms.", "rates": "Transition-state theory from the free reactants over each saddle, with Eckart's tunnelling. That is in series with their meeting, as hard spheres 5 Å across, and with the products' parting, by detailed balance with such a meeting (or for a single product, with its falling apart at kT/h). They're forward rates, in the limit of high pressure, with any complex in a steady state. An error of 10 kJ/mol changes one eightfold at 300 °C. The shared entropies' error can be tenfold too, and isn't in the spread."}, "known_errors": ["Against measurements on small molecules, ωB97M-V missed three of our five marks. Its reaction enthalpies are off by 7 kJ/mol on average (8%) in 27 cases with no transition metal, which passed, and by 20 (24%) in 14 with one, which missed. Its 16 rates of abstraction are off threefold on average, which passed. Its 12 other rates are off twentyfold, and their changes between like cases by 106%, which missed. The worst are its only two of transition metals: Ti(NMe2)4 with NH3 is ten million times too slow, for no known reason, and Fe(CO)4 with H2, which changes spin, 20,000 times too fast. Its 20 activation energies are off by 7 kJ/mol (42%), which missed. In that order CCSD(T), which lacks that Ti case, is off by 6%, 16%, elevenfold, eightfold and 21%. Four more cases have no calculated rate. Nearly all the rates are of silanes and germanes, and none is of Mo, W, Ru, Rh or Ir, nor of an exchange between centres, a silylation, an addition to an oxo or a transfer of O.", "In 47 random cases with a rate, most of them small, a separate search from other random starts gave one over ten times higher in 1 (2%), by 300,000 times, and over ten times lower in 2.", "DFT refines only the potential's lowest saddle for a stage, unless that fails. "], "molecules": {"W(CH3)6": {"spin": "singlet", "reacting_bonds": ["W–C 2.13 Å, order 1.09"], "charges_e": ["W +0.64"], "dipole_D": 1.19, "symmetry_number": 3}, "SiH2Cl2": {"spin": "singlet", "reacting_bonds": ["Si–Cl 2.04 Å, order 1.18"], "charges_e": ["Si +0.35"], "dipole_D": 1.23, "symmetry_number": 2}, "W(CH3)5Cl": {"spin": "singlet", "reacting_bonds": ["W–Cl 2.32 Å, order 1.06"], "charges_e": ["W +0.63"], "dipole_D": 1.7, "symmetry_number": 1}, "SiH2ClCH3": {"spin": "singlet", "reacting_bonds": ["Si–C 1.86 Å, order 1.13"], "charges_e": ["Si +0.35"], "dipole_D": 1.95, "symmetry_number": 1}}, "reaction_enthalpy_at_298_K_kJ_mol": {"ωB97M-V": -65.8, "PW6B95-D3(BJ)": -70.3, "PBE0-D3(BJ)": -70.2, "r²SCAN-D4": -70.9, "CCSD(T)": -66.5, "range": "5.1 kJ/mol, 7% of their mean size", "signs": "agree"}, "of_which_zero_point_kJ_mol": 3.3, "reaction_entropy_at_298_K_J_mol_K": 7.6, "ωB97M-V_reaction_free_energy_at_1_bar_kJ_mol": {"100 °C": -68.6, "200 °C": -69.1, "300 °C": -69.6, "400 °C": -70.0}, "paths": [{"whole_spin": "singlet", "tries": 176, "path": "The lowest found. A lower one may exist.", "stages": [{"saddle_between": "the reactants' complex and the products' complex, by descents on the potential, whose saddle is like this one", "imaginary_mode_cm-1": "168i", "enthalpy_over_the_free_reactants_at_298_K_kJ_mol": {"ωB97M-V": 129.7, "PW6B95-D3(BJ)": 119.6, "PBE0-D3(BJ)": 126.9, "r²SCAN-D4": 131.1, "range": "11.5 kJ/mol, 9% of their mean size", "signs": "agree"}, "of_which_zero_point_kJ_mol": 12.5, "entropy_at_298_K_J_mol_K": -207.4, "parting": ["W–C 2.58 Å, order 0.43", "Si–Cl 2.17 Å, order 0.78"], "forming": ["W–Cl 2.60 Å, order 0.52", "Si–C 2.10 Å, order 0.71"], "charge_on_the_first_reactants_atoms_e": 0.17, "structure_Å": "W 0.00 0.00 0.00; C -0.32 -2.09 -0.02; H -0.88 -2.57 -0.82; H 0.71 -2.49 0.00; H -0.78 -2.32 0.96; C -1.08 1.03 1.56; H -1.97 1.57 1.23; H -0.40 1.74 2.05; H -1.39 0.29 2.32; C 1.18 -0.34 1.76; H 1.58 0.56 2.23; H 2.02 -1.00 1.49; H 0.57 -0.88 2.51; C 1.93 0.68 -0.59; H 2.34 1.37 0.16; H 2.59 -0.21 -0.64; H 1.94 1.16 -1.58; C -2.39 -0.43 -0.87; H -3.25 0.26 -1.02; H -2.77 -1.45 -0.77; H -2.16 -0.15 0.18; C -0.53 1.90 -0.93; H -0.18 1.99 -1.97; H 0.01 2.63 -0.31; H -1.60 2.13 -0.90; Cl -1.40 -0.31 -5.03; Si -1.88 -0.30 -2.89; H -2.77 -1.47 -3.06; H -2.30 1.11 -2.95; Cl 0.23 -0.65 -2.50"}]}], "rates": {"°C": [100, 200, 300, 400], "log10_rate_constant_cm3_per_molecule_and_s": {"ωB97M-V": [-35.4, -31.4, -28.7, -26.8], "PW6B95-D3(BJ)": [-34.0, -30.3, -27.8, -26.0], "PBE0-D3(BJ)": [-35.0, -31.1, -28.5, -26.6], "r²SCAN-D4": [-35.6, -31.5, -28.9, -26.9], "range": [1.6, 1.2, 1.1, 0.9]}, "ωB97M-V_log10_chance_per_collision": [-25.8, -21.8, -19.2, -17.4], "ωB97M-V_limited_at_300_°C_by": "a saddle", "ωB97M-V_tunnelling_factor_at_the_highest_saddle": [1.0, 1.0, 1.0, 1.0]}, "run_times": ["search over shapes, conformers and spins, with the learned potential OrbMol-v2 (25 atoms): 59 s on 16 vCPUs (Intel Xeon).", "ωB97X-D3(BJ) relaxations and vibrations, and single points in four functionals, in PySCF, 2 runs (22 to 25 atoms): 1,508 to 1,721 s each on 8 vCPUs (AMD EPYC).", "search over shapes, conformers and spins, with the learned potential OrbMol-v2, 3 runs (5 to 22 atoms): 13 to 93 s each on 4 vCPUs (AMD EPYC, Intel Xeon).", "ωB97X-D3(BJ) relaxations and vibrations, and single points in four functionals, in PySCF, 2 runs (5 to 8 atoms): 65 to 66 s each on 4 vCPUs (AMD EPYC).", "search for a reaction's path, with the learned potential OrbMol-v2, 2 runs (30 atoms): 1,642 to 2,361 s each on 16 vCPUs (AMD EPYC).", "ωB97X-D3(BJ) saddle search and vibrations, and single points in four functionals, in PySCF (30 atoms): 1,912 s on 16 vCPUs (AMD EPYC).", "CCSD(T) in a triple-zeta basis, and MP2 in that and a quadruple-zeta one, in PySCF, 2 runs (22 to 25 atoms): 4,880 to 7,161 s each on 32 vCPUs (Intel Xeon).", "CCSD(T) in a triple-zeta basis, and MP2 in that and a quadruple-zeta one, in PySCF, 2 runs (5 to 8 atoms): 63 to 145 s each on 4 vCPUs (AMD EPYC)."]}